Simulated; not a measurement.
{"reaction": "Pt(CH3)3Cp + Si2H6 → Pt(SiH3)(CH3)2Cp + SiH3CH3", "what": "Silylation in the gas: CH3 on Pt changes places with SiH3 on the Si of Si2H6.", "abbreviations": {"Cp": "cyclopentadienyl, C5H5"}, "about": "One reaction of two uncharged molecules in the gas. The first is a precursor for atomic layer or chemical vapour deposition, a fragment of one or the product of its earlier exchanges, and the other a co-reactant, etchant, by-product or radical that it may meet. Such reactions run where doses overlap, and are only analogues of those on a surface. The reaction was listed by rule, so the same pair may react faster in another way, and its molecules may never have been made. Each is taken as a monomer, though some, such as BH3 and many of Al's, dimerise. Formulas show which atoms are joined, and no multiple bonds.", "method": {"program": "PySCF 2.15.1, in Gaussian basis sets with density fitting. Elements beyond Kr have scalar-relativistic core potentials, and lighter ones no relativity.", "search": "The learned potential OrbMol-v2 searched each molecule's shapes, conformers and spins. It sought the path from random guesses with the bonds half made, and by drawing the free molecules together, and followed each saddle down on both sides. Isomers of one complex are taken to interconvert freely.", "structures": "The lowest few forms of each molecule and the lowest path's saddles were relaxed in ωB97X-D3(BJ), in def2-TZVP with def2-SVP on C and H. So were that path's intermediates, and the reactants' complex and the deepest one where the potential binds them by over 34 kJ/mol, in one whole spin. That functional also gave the harmonic vibrations (by finite differences), the dipoles, the Mayer bond orders and the Hirshfeld charges, whose free atoms are spherical, spin-restricted Hartree–Fock ones.", "energies": "Single points on those structures in def2-TZVPD, with no counterpoise correction. ωB97M-V is the main method, and each molecule has the spin that is lowest in it. Open shells are unrestricted, and so is a singlet saddle, pair's complex or molecule with a partly filled d shell, where ωB97X-D3(BJ) finds that lower. Those states were tested for stability only in that functional, from which the others start. The d⁰ molecules of Cr, Ru and Os were tested too, unless a doubt says otherwise, but are taken as open shells only where all four functionals prefer that by 8 kJ/mol or more, since exact exchange favours it. Other singlet molecules are restricted and untested. r²SCAN has no exact exchange, and usually puts barriers too low. Spin–orbit coupling is left out, but for the levels of free O, OH and halogen atoms, which are from separate first-order PBE0 runs in our DFT code.", "thermal_terms": "Ideal gases at 1 bar, of rigid rotors with unscaled harmonic vibrations, each in one conformer. The entropy of modes under about 100 cm⁻¹ is damped by Grimme's formula. All the methods share these terms.", "rates": "Transition-state theory from the free reactants over each saddle, with Eckart's tunnelling. That is in series with their meeting, as hard spheres 5 Å across, and with the products' parting, by detailed balance with such a meeting (or for a single product, with its falling apart at kT/h). They're forward rates, in the limit of high pressure, with any complex in a steady state. An error of 10 kJ/mol changes one eightfold at 300 °C. The shared entropies' error can be tenfold too, and isn't in the spread."}, "known_errors": ["Against measurements on small molecules, ωB97M-V missed three of our five marks. Its reaction enthalpies are off by 7 kJ/mol on average (8%) in 27 cases with no transition metal, which passed, and by 20 (24%) in 14 with one, which missed. Its 16 rates of abstraction are off threefold on average, which passed. Its 12 other rates are off twentyfold, and their changes between like cases by 106%, which missed. The worst are its only two of transition metals: Ti(NMe2)4 with NH3 is ten million times too slow, for no known reason, and Fe(CO)4 with H2, which changes spin, 20,000 times too fast. Its 20 activation energies are off by 7 kJ/mol (42%), which missed. In that order CCSD(T), which lacks that Ti case, is off by 6%, 16%, elevenfold, eightfold and 21%. Four more cases have no calculated rate. Nearly all the rates are of silanes and germanes, and none is of Mo, W, Ru, Rh or Ir, nor of an exchange between centres, a silylation, an addition to an oxo or a transfer of O.", "In 47 random cases with a rate, most of them small, a separate search from other random starts gave one over ten times higher in 1 (2%), by 300,000 times, and over ten times lower in 2.", "DFT refines only the potential's lowest saddle for a stage, unless that fails. "], "molecules": {"Pt(CH3)3Cp": {"spin": "singlet", "reacting_bonds": ["Pt–C 2.05 Å, order 0.94"], "charges_e": ["Pt +0.49"], "dipole_D": 1.34, "symmetry_number": 1}, "Si2H6": {"spin": "singlet", "reacting_bonds": ["Si–Si 2.33 Å, order 0.95"], "charges_e": ["Si +0.20"], "dipole_D": 0.0, "symmetry_number": 6}, "Pt(SiH3)(CH3)2Cp": {"spin": "singlet", "reacting_bonds": ["Pt–Si 2.28 Å, order 0.97"], "charges_e": ["Pt +0.40"], "dipole_D": 2.18, "symmetry_number": 1}, "SiH3CH3": {"spin": "singlet", "reacting_bonds": ["Si–C 1.87 Å, order 1.10"], "charges_e": ["Si +0.31"], "dipole_D": 0.83, "symmetry_number": 3}}, "reaction_enthalpy_at_298_K_kJ_mol": {"ωB97M-V": -127.0, "PBE0-D3(BJ)": -115.4, "r²SCAN-D4": -114.4, "range": "12.6 kJ/mol, 11% of their mean size", "signs": "agree"}, "of_which_zero_point_kJ_mol": 2.1, "reaction_entropy_at_298_K_J_mol_K": -9.4, "ωB97M-V_reaction_free_energy_at_1_bar_kJ_mol": {"100 °C": -123.3, "200 °C": -122.0, "300 °C": -120.6, "400 °C": -119.1}, "paths": [{"whole_spin": "singlet", "tries": 312, "path": "The lowest that one search found. A lower one may exist.", "another_search": "Those tries were in two searches, and the other's path is 3.4 powers of ten slower at 300 °C in ωB97M-V.", "stages": [{"imaginary_mode_cm-1": "193i", "enthalpy_over_the_free_reactants_at_298_K_kJ_mol": {"ωB97M-V": 136.8, "PW6B95-D3(BJ)": 133.1, "PBE0-D3(BJ)": 125.8, "r²SCAN-D4": 118.3, "range": "18.5 kJ/mol, 14% of their mean size", "signs": "agree"}, "of_which_zero_point_kJ_mol": 8.0, "entropy_at_298_K_J_mol_K": -200.9, "parting": ["Pt–C 2.09 Å, order 0.90", "Si–Si 2.54 Å, order 0.54"], "forming": ["Pt–Si 2.39 Å, order 0.59", "Si–C 2.85 Å, order 0.06"], "other_bonds_between_the_two": ["Pt–Si 2.43 Å, order 0.60"], "charge_on_the_first_reactants_atoms_e": -0.01, "structure_Å": "Pt 0.00 0.00 0.00; C 0.35 1.12 -1.77; H 0.72 0.48 -2.59; H -0.63 1.52 -2.06; H 1.05 1.96 -1.64; C -0.84 -0.89 1.77; H -0.39 -0.52 2.70; H -1.92 -0.68 1.83; H -0.72 -1.98 1.72; C 1.97 -0.47 -0.50; H 2.61 0.42 -0.56; H 2.28 -1.13 0.32; H 2.00 -1.00 -1.45; C 0.08 -3.02 -0.49; H 1.13 -3.29 -0.39; C -0.98 -3.73 -0.05; H -0.94 -4.69 0.49; C -2.21 -3.01 -0.38; H -3.22 -3.35 -0.14; C -1.89 -1.87 -1.04; H -2.58 -1.14 -1.46; C -0.41 -1.76 -1.12; H 0.00 -1.55 -2.12; Si 1.27 1.52 1.41; H 2.14 2.36 0.55; H 0.71 2.45 2.45; H 2.06 0.53 2.17; Si -1.18 1.90 0.85; H -0.87 3.27 0.35; H -2.19 1.26 -0.07; H -1.74 1.95 2.21"}]}], "rates": {"°C": [100, 200, 300, 400], "log10_rate_constant_cm3_per_molecule_and_s": {"ωB97M-V": [-36.0, -31.7, -28.9, -26.9], "PBE0-D3(BJ)": [-34.5, -30.5, -27.9, -26.0], "r²SCAN-D4": [-33.4, -29.7, -27.2, -25.4], "range": [2.6, 2.0, 1.7, 1.5]}, "ωB97M-V_log10_chance_per_collision": [-26.5, -22.3, -19.5, -17.5], "ωB97M-V_limited_at_300_°C_by": "a saddle", "ωB97M-V_tunnelling_factor_at_the_highest_saddle": [1.0, 1.0, 1.0, 1.0]}, "doubts": ["Some of these results are doubtful; see the notes after them."], "notes_on_the_results": {"doubts": ["Pt(SiH3)(CH3)2Cp didn't converge in PW6B95-D3(BJ).", "On the potential the singlet saddle's descent towards the reactants stops in a strained form, about 128 kJ/mol over them. The way between the two wasn't sought, so the barrier may be higher.", "On the potential the singlet saddle's descent towards the products stops in a strained form, about 241 kJ/mol over them. The way between the two wasn't sought, so the barrier may be higher."]}, "run_times": ["search over shapes, conformers and spins, with the learned potential OrbMol-v2, 4 runs (8 to 23 atoms): 14 to 221 s each on 4 vCPUs (AMD EPYC, Intel Xeon).", "ωB97X-D3(BJ) relaxations and vibrations, and single points in four functionals, in PySCF, 2 runs (23 atoms): 1,538 to 4,306 s each on 8 vCPUs (AMD EPYC).", "ωB97X-D3(BJ) relaxations and vibrations, and single points in four functionals, in PySCF, 2 runs (8 atoms): 60 to 72 s each on 4 vCPUs (AMD EPYC).", "search for a reaction's path, with the learned potential OrbMol-v2, 2 runs (31 atoms): 3,119 to 4,835 s each on 16 vCPUs (AMD EPYC).", "ωB97X-D3(BJ) saddle search and vibrations, and single points in four functionals, in PySCF, 2 runs (31 atoms): 2,475 to 3,343 s each on 16 vCPUs (AMD EPYC)."]}